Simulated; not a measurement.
{"formula": "La2Ni3Sb4", "space_group": "P-4m2", "property": "plasma frequency and Fermi velocity", "method": {"name": "r²SCAN", "program": "The DFT code and BoltzTraP2 26.3.1", "known_error": "In our tests on 28 metals, its plasma frequencies missed the measured ones by 13% in the median and were mostly too high, most of all in the magnets Fe and FeSn, at 1.7 and 2.6 times the measured."}, "notes": ["BoltzTraP2 interpolated the bands from 252 irreducible k-points. The sums over the Fermi surface are at 300 K, without spin–orbit coupling. The plasma frequency is Drude's, unscreened. All electrons are taken to have one mean free path λ, which isn't calculated. Correlations that make electrons heavier are left out."], "structure": {"cell": {"a": 4.397, "c": 10.47}, "sites": [["La", "2g", 0, 0.5, 0.2565], ["Ni", "1a", 0, 0, 0], ["Ni", "1b", 0.5, 0.5, 0], ["Ni", "1c", 0.5, 0.5, 0.5], ["Sb", "2g", 0, 0.5, 0.607], ["Sb", "2g", 0, 0.5, 0.8868]], "relaxed_in": "r²SCAN", "starting_structure": "a guess, made by putting other elements into a known structure and scaling its cell"}, "values": {"plasma_frequency_eV": 3.47, "rms_fermi_velocity_1e5_m_per_s": 4.94, "resistivity_times_mean_free_path_1e-16_ohm_m2": 21.5, "lowest_plasma_frequency_eV": 3.04, "highest_plasma_frequency_eV": 3.66, "resistivity_times_mean_free_path_along_best_axis_1e-16_ohm_m2": 19.3, "resistivity_times_mean_free_path_along_worst_axis_1e-16_ohm_m2": 27.8}, "ground_state": {"method": "r²SCAN", "program": "dft", "energy_above_hull_meV_per_atom": 36, "magnetic_order": "none"}, "notes_on_the_results": {"notes": ["The plasma frequency is 3.66 eV in the ab plane and 3.04 along c, with a root mean square of 3.47. On their own k-mesh, these sums have 0.42 states per eV and atom at the Fermi level.", "The resistivity times λ is 19.3 × 10⁻¹⁶ Ω m² in the ab plane and 27.8 along c, with a harmonic mean of 21.5."]}, "run_times": {"this_property": ["r²SCAN single point with band energies (9 atoms, 256 k-points, bands at 50 k-points): 38 s on 4 vCPUs (AMD EPYC).", "r²SCAN single point with band energies, 4 runs (9 atoms, 256 k-points): from 14 s (bands at 115 k-points) to 41 s (bands at 320 k-points) on 16 vCPUs (AMD EPYC), summing to 1.8 min.", "BoltzTraP2, band interpolation and Boltzmann transport, 3 runs (9 atoms): from 3 s (4 bands, 50 irreducible k-points) to 4 s (6 bands, 252 irreducible k-points) on 4 vCPUs (Intel Xeon), summing to 10 s.", "Together these used 31 vCPU-minutes."]}}